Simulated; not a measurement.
{"formula": "CeMgPd5P2", "space_group": "P4/mmm", "property": "Bader charges", "method": {"name": "r²SCAN, with Bader's analysis of the density", "program": "our DFT code", "known_error": "In our tests on over 100 crystals, our DFT code's and VASP's mean charges of an element differed by 0.01 e in the median, and by about 0.3 e at most, in perchlorates, where our DFT code's match a calculation with all the electrons."}, "notes": ["Sites are numbered by element in the order of the structure's list, and are given only where an element's atoms differ by 0.05 e or more.", "A Bader charge is not an oxidation state: in a salt it's usually smaller, and in an alloy it also counts how the atoms share the space.", "Our own script averages the atoms' charges, and gives any maximum of the density on a bond between two like atoms of a non-metal or metalloid to those atoms.", "Electrons between the atoms, as in an electride, count as an atom's unless the density has a maximum there.", "The remaining notes are on the crystal's structure and ground state.", "r²SCAN leaves the 4f electron of trivalent Ce at the Fermi level, which can make an insulator a metal. A partly filled 4f shell has several states in r²SCAN, and a calculation can end in one that is up to 0.1 eV per atom above the lowest.", "r²SCAN can give a metal moments that are too large, or that the real one lacks, and can choose the wrong order."], "caution": "The crystal's structure or ground state is in some doubt; see the notes after the results.", "values": {"mean_charges_e": {"Ce": 1.65, "Mg": 1.6, "Pd": -0.47, "P": -0.46}, "charges_of_unlike_sites_e": {"Pd1": -0.54, "Pd2": -0.45}, "mean_basin_volumes_Å3": {"Ce": 18.5, "Mg": 5.7, "Pd": 18.2, "P": 15.5}}, "structure": {"cell": {"a": 4.118, "c": 8.608}, "sites": [["Ce", "1a", 0, 0, 0], ["Mg", "1b", 0, 0, 0.5], ["Pd", "1d", 0.5, 0.5, 0.5], ["Pd", "4i", 0, 0.5, 0.2778], ["P", "2h", 0.5, 0.5, 0.1322]], "relaxed_in": "r²SCAN", "starting_structure": "a guess, made by putting other elements into another crystal's structure, and relaxing or resizing it with learned potentials"}, "ground_state": {"method": "r²SCAN", "program": "our DFT code", "energy_above_hull_meV_per_atom": 0, "magnetic_order": "ferromagnetic", "kind_of_order_is_decided_in_this_method": false}, "notes_on_the_results": {"notes": ["The remaining notes are on the crystal's structure and ground state.", "The magnetic order is undecided, since the lowest states are too close to rank with confidence.", "The magnetic order is in doubt, since the runs that ranked the orders may have filled the orbitals differently."]}, "run_times": {"this_property": ["Our DFT code, r²SCAN single point with Bader charges (9 atoms, 576 k-points, spin-polarised): 97 s on 16 vCPUs (Intel Xeon)."]}}